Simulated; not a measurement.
{"series": "Wet etching by HF₂⁻ with NH₄⁺, with 3 further water molecules: SiF₃ bound to another Si through O", "what_changes": "the group that leaves", "about": "These values are gathered from the members' own records, and the series may have further members that aren't given here. A pair of members is compared in the methods that have both. The methods disagree on it if two put it in opposite orders, each by more than any stated margin, and it's otherwise too close to tell if one is within that margin. Signs are counted likewise. A percentage is null where the mean size is within the margin. Agreement between methods doesn't show that they're right.", "quantities": [{"quantity": "the free-energy barrier at 25 °C, in kJ/mol, as the largest rise from the separate reactants, their complex or an intermediate", "methods_and_checks": ["Each cluster is a free molecule, whose name gives the bond that breaks after a dash, or as atoms 1 and 2 of its SMILES, and one step's rate isn't a film's etch rate. The functionals' values are def2-TZVPD single points by PySCF 2.15.1, in SMD water unless another continuum is named, on B3LYP-D4's structures, which a learned potential proposed, and with B3LYP-D4's vibrations. Any CCSD(T) is Psi4 1.11's DLPNO, with MP2's correction to the basis limit and ωB97M-V's solvation. The separate reactants are the cluster alone, and the etchant with its waters, each at 1 mol/L but for water, which is pure. Every method's barrier is along the path whose top is the lowest found by ωB97M-V, though it may start from a minimum beside that path, and every method's highest free energy is on that same path, which needn't be the lowest by the other methods. These calculations missed their check against measurements. ωB97M-V's barriers are 13 kJ/mol (17%) off on average for molecules in water, and order 49 of 53 clearly different pairs rightly, but its differences are about as far off as the measured ones are large. Against films' etch rates it's 27 kJ/mol (30%) off for Si, Ge and their compounds, and 44 (54%) too low for metals' oxides. It orders only 24 of 35 clear pairs of films rightly, and wrongly makes nitride faster than silica in dilute HF, and Ge slower than Si in H₂O₂.", "The etchant's parts start together, and the cost of bringing them together from a dilute bath is left out."], "members": [{"member": "SiF₃–OSiH₃", "note": "Associative. Its zero leaves out the coming together of HF₂⁻ and NH₄⁺ from a dilute bath, whose free energy is +11 kJ/mol by ωB97M-V at 1 mol/L, from three waters round each.", "ωB97M-V": 21.1, "PBE0-D3(BJ)": 29.1, "r²SCAN-D4": 21.9, "LC-ωPBE-D3(BJ)": 28.6, "ωB97M-V in C-PCM": 29.3}, {"member": "SiF₃–OSi(OH)₃", "note": "Associative. Its zero leaves out the coming together of HF₂⁻ and NH₄⁺ from a dilute bath, whose free energy is +11 kJ/mol by ωB97M-V at 1 mol/L, from three waters round each.", "ωB97M-V": 16.8, "PBE0-D3(BJ)": 27.7, "r²SCAN-D4": 20.9, "LC-ωPBE-D3(BJ)": 23.8, "ωB97M-V in C-PCM": 24.3}], "agreement": {"margin": 4.0, "all methods": {"on_each_member's_sign": {"agree": 2, "disagree": 0}, "on_each_pair's_order": {"agree": 0, "disagree": 0, "too_close_to_tell": 1}}, "PBE0-D3(BJ) against ωB97M-V": {"on_each_member's_sign": {"agree": 2, "disagree": 0}, "on_each_pair's_order": {"agree": 0, "disagree": 0, "too_close_to_tell": 1}, "mean_difference": 9.45, "mean_absolute_difference_as_percent_of_the_mean_size": 49.9, "mean_absolute_difference_in_changes_between_members_as_percent_of_their_mean_size": 67.4}, "r²SCAN-D4 against ωB97M-V": {"on_each_member's_sign": {"agree": 2, "disagree": 0}, "on_each_pair's_order": {"agree": 0, "disagree": 0, "too_close_to_tell": 1}, "mean_difference": 2.45, "mean_absolute_difference_as_percent_of_the_mean_size": 12.9, "mean_absolute_difference_in_changes_between_members_as_percent_of_their_mean_size": 76.7}, "LC-ωPBE-D3(BJ) against ωB97M-V": {"on_each_member's_sign": {"agree": 2, "disagree": 0}, "on_each_pair's_order": {"agree": 1, "disagree": 0}, "mean_difference": 7.25, "mean_absolute_difference_as_percent_of_the_mean_size": 38.3, "mean_absolute_difference_in_changes_between_members_as_percent_of_their_mean_size": 11.6}, "ωB97M-V in C-PCM against ωB97M-V": {"on_each_member's_sign": {"agree": 2, "disagree": 0}, "on_each_pair's_order": {"agree": 1, "disagree": 0}, "mean_difference": 7.85, "mean_absolute_difference_as_percent_of_the_mean_size": 41.4, "mean_absolute_difference_in_changes_between_members_as_percent_of_their_mean_size": 16.3}}}, {"quantity": "the path's highest free energy above the separate reactants at 25 °C, in kJ/mol", "methods_and_checks": ["Each cluster is a free molecule, whose name gives the bond that breaks after a dash, or as atoms 1 and 2 of its SMILES, and one step's rate isn't a film's etch rate. The functionals' values are def2-TZVPD single points by PySCF 2.15.1, in SMD water unless another continuum is named, on B3LYP-D4's structures, which a learned potential proposed, and with B3LYP-D4's vibrations. Any CCSD(T) is Psi4 1.11's DLPNO, with MP2's correction to the basis limit and ωB97M-V's solvation. The separate reactants are the cluster alone, and the etchant with its waters, each at 1 mol/L but for water, which is pure. Every method's barrier is along the path whose top is the lowest found by ωB97M-V, though it may start from a minimum beside that path, and every method's highest free energy is on that same path, which needn't be the lowest by the other methods. These calculations missed their check against measurements. ωB97M-V's barriers are 13 kJ/mol (17%) off on average for molecules in water, and order 49 of 53 clearly different pairs rightly, but its differences are about as far off as the measured ones are large. Against films' etch rates it's 27 kJ/mol (30%) off for Si, Ge and their compounds, and 44 (54%) too low for metals' oxides. It orders only 24 of 35 clear pairs of films rightly, and wrongly makes nitride faster than silica in dilute HF, and Ge slower than Si in H₂O₂.", "The etchant's parts start together, and the cost of bringing them together from a dilute bath is left out."], "members": [{"member": "SiF₃–OSiH₃", "ωB97M-V": 21.1, "PBE0-D3(BJ)": 29.1, "r²SCAN-D4": 19.2, "LC-ωPBE-D3(BJ)": 28.6, "ωB97M-V in C-PCM": 29.3}, {"member": "SiF₃–OSi(OH)₃", "ωB97M-V": 13.6, "PBE0-D3(BJ)": 15.2, "r²SCAN-D4": 7.6, "LC-ωPBE-D3(BJ)": 19.4, "ωB97M-V in C-PCM": 16.5}], "agreement": {"margin": 4.0, "all methods": {"on_each_member's_sign": {"agree": 2, "disagree": 0}, "on_each_pair's_order": {"agree": 1, "disagree": 0}}, "PBE0-D3(BJ) against ωB97M-V": {"on_each_member's_sign": {"agree": 2, "disagree": 0}, "on_each_pair's_order": {"agree": 1, "disagree": 0}, "mean_difference": 4.8, "mean_absolute_difference_as_percent_of_the_mean_size": 27.7, "mean_absolute_difference_in_changes_between_members_as_percent_of_their_mean_size": 85.3}, "r²SCAN-D4 against ωB97M-V": {"on_each_member's_sign": {"agree": 2, "disagree": 0}, "on_each_pair's_order": {"agree": 1, "disagree": 0}, "mean_difference": -3.95, "mean_absolute_difference_as_percent_of_the_mean_size": 22.8, "mean_absolute_difference_in_changes_between_members_as_percent_of_their_mean_size": 54.7}, "LC-ωPBE-D3(BJ) against ωB97M-V": {"on_each_member's_sign": {"agree": 2, "disagree": 0}, "on_each_pair's_order": {"agree": 1, "disagree": 0}, "mean_difference": 6.65, "mean_absolute_difference_as_percent_of_the_mean_size": 38.3, "mean_absolute_difference_in_changes_between_members_as_percent_of_their_mean_size": 22.7}, "ωB97M-V in C-PCM against ωB97M-V": {"on_each_member's_sign": {"agree": 2, "disagree": 0}, "on_each_pair's_order": {"agree": 1, "disagree": 0}, "mean_difference": 5.55, "mean_absolute_difference_as_percent_of_the_mean_size": 32.0, "mean_absolute_difference_in_changes_between_members_as_percent_of_their_mean_size": 70.7}}}]}